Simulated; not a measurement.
{"formula": "Ra3PuSe7", "space_group": "Imm2", "property": "Bader charges", "method": {"name": "r²SCAN+rVV10, with Bader's analysis of the density", "program": "our DFT code", "known_error": "In our tests on over 100 crystals, our DFT code's and VASP's mean charges of an element differed by 0.01 e in the median, and by about 0.3 e at most, in perchlorates, where our DFT code's match a calculation with all the electrons."}, "notes": ["Sites are numbered by element in the order of the structure's list, and are given only where an element's atoms differ by 0.05 e or more.", "A Bader charge is not an oxidation state: in a salt it's usually smaller, and in an alloy it also counts how the atoms share the space.", "Our own script averages the atoms' charges, and gives any maximum of the density on a bond between two like atoms of a non-metal or metalloid to those atoms.", "The values leave out spin–orbit coupling.", "The remaining notes are on the crystal's structure and ground state.", "Nearly all the compounds of Ra from which the hull is built are copies of like elements' compounds, so a missing competing phase is likelier than usual.", "A partly filled 5f shell has several states in r²SCAN, and a calculation can end in one that is up to 0.1 eV per atom above the lowest, with another gap and another ranking of the magnetic orders.", "r²SCAN puts the filled 5f levels of plutonium too high and the empty ones too low, so the real gap may be much wider than r²SCAN's.", "r²SCAN+rVV10 can choose the wrong magnetic order, or give one to a crystal that really has none."], "caution": "The crystal's structure or ground state is in some doubt; see the notes after the results.", "structure": {"cell": {"a": 5.853, "b": 12.646, "c": 9.622}, "sites": [["Ra", "2a", 0, 0, 0], ["Ra", "4d", 0, 0.2582, 0.2929], ["Pu", "2b", 0, 0.5, 0.9131], ["Se", "2a", 0, 0, 0.3626], ["Se", "4c", 0.2969, 0, 0.6928], ["Se", "4d", 0, 0.2718, 0.948], ["Se", "4d", 0, 0.4058, 0.6264]], "relaxed_in": "r²SCAN+rVV10", "starting_structure": "a guess, made by putting other elements into another crystal's structure, with its cell estimated from like compounds, by learned potentials and a fit to DFT's volumes"}, "values": {"mean_charges_e": {"Ra": 1.47, "Pu": 1.85, "Se": -0.9}, "charges_of_unlike_sites_e": {"Se1": -1.17, "Se2": -0.64, "Se3": -1.25, "Se4": -0.66}, "mean_basin_volumes_Å3": {"Ra": 31.1, "Pu": 19.8, "Se": 34.5}}, "ground_state": {"method": "r²SCAN+rVV10", "program": "our DFT code", "energy_above_hull_meV_per_atom": 23, "magnetic_order": "antiferromagnetic"}, "notes_on_the_results": {"notes": ["The remaining notes are on the crystal's structure and ground state.", "The ground state's moments on plutonium are the spins alone, without the orbital moments that spin–orbit coupling brings. The real moments on plutonium, and their order, may be quite different, or they may vanish.", "In its magnetic order, a distortion strains the crystal by up to 0.6% and shifts atoms by up to 0.07 Å, which is averaged out in the structure that is given.", "The ground state's band edges weren't searched for again with spin–orbit coupling, so its gap with that may be too wide."]}, "run_times": {"this_property": ["Our DFT code, r²SCAN+rVV10 single point with Bader charges (22 atoms, 72 k-points, spin-polarised): 3.8 min on 16 vCPUs (Intel Xeon)."]}}